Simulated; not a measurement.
{"formula": "YZn3Si", "space_group": "I4mm", "property": "plasma frequency and Fermi velocity", "method": {"name": "r²SCAN", "program": "The DFT code and BoltzTraP2 26.3.1", "known_error": "In our tests on 28 metals, its plasma frequencies missed the measured ones by 13% in the median and were mostly too high, most of all in the magnets Fe and FeSn, at 1.7 and 2.6 times the measured."}, "notes": ["BoltzTraP2 interpolated the bands from 210 irreducible k-points. The sums over the Fermi surface are at 300 K, without spin–orbit coupling. The plasma frequency is Drude's, unscreened. All electrons are taken to have one mean free path λ, which isn't calculated. Correlations that make electrons heavier are left out."], "values": {"plasma_frequency_eV": 4.22, "rms_fermi_velocity_1e5_m_per_s": 8.12, "resistivity_times_mean_free_path_1e-16_ohm_m2": 23.3, "lowest_plasma_frequency_eV": 2.94, "highest_plasma_frequency_eV": 4.73, "resistivity_times_mean_free_path_along_best_axis_1e-16_ohm_m2": 19.1, "resistivity_times_mean_free_path_along_worst_axis_1e-16_ohm_m2": 41.1}, "structure": {"cell": {"a": 4.011, "c": 10.675}, "sites": [["Y", "2a", 0, 0, 0], ["Zn", "2a", 0, 0, 0.3805], ["Zn", "4b", 0, 0.5, 0.2429], ["Si", "2a", 0, 0, 0.6014]], "relaxed_in": "r²SCAN", "starting_structure": "a guess, made by putting other elements into another crystal's structure, and relaxing or resizing it with learned potentials"}, "ground_state": {"method": "r²SCAN", "program": "dft", "energy_above_hull_meV_per_atom": 0, "magnetic_order": "none"}, "notes_on_the_results": {"notes": ["The plasma frequency is 4.73 eV in the ab plane and 2.94 along c, with a root mean square of 4.22. On their own k-mesh, these sums have 0.18 states per eV and atom at the Fermi level.", "The resistivity times λ is 19.1 × 10⁻¹⁶ Ω m² in the ab plane and 41.1 along c, with a harmonic mean of 23.3."]}, "run_times": {"this_property": ["r²SCAN single point with band energies, 3 runs (5 atoms, 512 k-points): from 11 s (bands at 89 k-points) to 17 s (bands at 320 k-points) on 4 vCPUs (AMD EPYC), summing to 44 s.", "BoltzTraP2, band interpolation and Boltzmann transport, 2 runs (5 atoms, 2 bands): 6 s (89 irreducible k-points) and 7 s (210 irreducible k-points) on 4 vCPUs (Intel Xeon).", "Together these used 3.8 vCPU-minutes."]}}